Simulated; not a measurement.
{"material": "Pnma IrGe(001) on I4/mmm Ba₄Sb₂O(001)", "family": "metals on semiconductors and insulators", "design": {"substrate": "Ba4Sb2O", "film": "IrGe", "fit": 1}, "method": "One abrupt interface between two stoichiometric slabs in vacuum, at 0 K, with the film strained to the substrate. Indices are on the axes of each space group's standard setting. Each crystal was relaxed beforehand in r²SCAN+rVV10 in VASP. The learned potential PET-MAD ranked its faces and endings, and with D3 chose the arrangement, and but for magnetic metals and some other magnets set the film's thinning and inner displacements and each slab's far face, which DFT holds as they are. r²SCAN+rVV10 in our DFT code (PAW, 480 eV, dipole correction) relaxed up to 6 Å on each side of the interface, and the same atoms of each slab alone, for up to three pairs of endings. The values are those of the pair with the highest work of separation less the cost of its two cuts, which is the potential's less what the bare slabs gain in DFT. Band edges are those of the unstrained bulk crystals in HSE06, plus any spin–orbit shift from r²SCAN in VASP, lined up by the atoms' potentials in each slab's middle, and followed to the interface along any field there.", "check_against_measurements": {"summary": "The barriers were compared with published measurements on 249 pairs, whatever face was measured and with a pair's two barriers related by its measured gap, and were 0.45 eV off for electrons and 0.53 for holes (root mean square), with the largest misses on wide gaps. Their differences between two substrates under one metal beat predicting none, though for electrons only narrowly without the gaps of over 5 eV, but those between two metals on one substrate didn't: they were 0.44 eV off against 0.38, though 70% of those measured at 0.2 eV or more had the right sign. The works were compared with those of 62 pairs, mostly from liquid drops on ceramics or glass and then raised by 28% (the median by which the solid metals' calculated surface energies exceed their liquids' measured surface tensions), and were 0.76 J/m² too high on average, most of all on nitrides, SiC and diamond, and their differences were worse than predicting none (1.04 against 0.54 J/m²). The dipole is unchecked. Where two metals' barriers were calculated to differ by 0.65 eV or more, the measured difference was typically a third of that, so a ranking of metals is the calculation's, and may not hold in real contacts. The 25 electron barriers that were calculated at 0.6 eV or less, with 1.5 eV or more for holes, were 0.5 eV too low on average. About a fifth of the library was added after this comparison: most of its magnets, ordered alloys and semimetals, every crystal of over 24 atoms, and those with Pr, Nd or a noble gas. Eleven electron barriers with those metals, seven of them Cr's, were then 0.77 eV off, or 0.43 without Cr on BN, which was 2.2 eV too low. Three more were stopped unfinished.", "properties": {"electron barrier": {"bar": "missed, with an error in a change of substrate of 0.63 eV, against a bar of 0.40 and 1.31 for predicting no change", "least_change_taken_as_resolved": "0.65 eV"}, "hole barrier": {"bar": "missed, with an error in a change of substrate of 0.80 eV, against a bar of 0.40 and 1.71 for predicting no change", "least_change_taken_as_resolved": "0.8 eV"}}, "failed": {"a barrier's change between two metals on one substrate": "an error of 0.44 eV, against a bar of 0.40 and 0.38 for predicting no change", "work of separation": "an error in a change of 1.04 J/m², against a bar of 0.45 and 0.54 for predicting no change"}}, "known_limit": "Against measurements of liquid metals on crystals with a gap, this method's works of separation did worse than predicting no change. They are those of ideal, clean faces, and can be many times the measured ones, above all on diamond, SiC and nitrides. Our DFT code often warns that a k-mesh, which is shifted off Γ, lacks the crystal's symmetry. For 107 bulk crystals with that warning, the HSE06 gaps were within 0.1 eV of VASP's. Its effect on the slabs is untested.", "warnings": ["Nothing tests how far the two crystals would react in time, or whether this interface could be grown. Other faces, endings or oxygen contents can give very different values."], "substrate": {"formula": "Ba4Sb2O", "space_group": "I4/mmm", "lattice_lengths_A": [5.251, 5.251, 18.231], "face": "(001)", "cells_in_the_ending": 1, "outer_planes_before_relaxing": "Ba, Sb at 0.6 Å", "on_the_relaxed_bare_face": "each element's outermost atom lies at a depth of 0.0 Å for Ba, 0.5 Å for Sb and 2.6 Å for O", "hse06_gap_eV": 0.96, "r2scan_rvv10_gap_without_spin_orbit_coupling_eV": 0.91, "spin_orbit_coupling_included": true, "bare_ionisation_energy_eV": 3.48, "bare_electron_affinity_eV": 2.52}, "film": {"formula": "IrGe", "space_group": "Pnma", "lattice_lengths_A": [5.56, 3.551, 6.255], "face": "(001)", "cells_in_the_ending": 1, "outer_planes_before_relaxing": "Ge, Ir at 0.8 Å, Ir at 1.3 Å, Ge at 2.2 Å", "on_the_relaxed_bare_face": "each element's outermost atom lies at a depth of 0.0 Å for Ge and 0.7 Å for Ir", "note": "The lattice lengths are the unstrained crystal's, and the bare levels the strained film's.", "bare_work_function_eV": 4.78}, "fit": "4 cells of IrGe(001) on 3 of Ba₄Sb₂O(001), with [010] along [1-10], in 82.7 Å² and 127 atoms; the film is strained by +4.6% and +0.2% in the plane and −2.5% along its normal", "values": {"electron_barrier_eV": 0.19, "hole_barrier_eV": 0.76, "work_of_separation_J_per_m2": 1.14, "shortest_distance_across_A": 2.83, "interface_dipole_eV": 2.06}, "standard_errors": {}, "definitions": {"electron_barrier_eV": "The substrate's conduction edge less the Fermi level.", "hole_barrier_eV": "The Fermi level less the substrate's valence edge.", "work_of_separation_J_per_m2": "The energy to part the interface into two relaxed slabs, with the film still strained.", "shortest_distance_across_A": "The shortest distance between an atom of the substrate and one of the film.", "interface_dipole_eV": "How far joining raises the film's levels against the substrate's, from where a common vacuum level puts them."}, "search": ["the learned potential PET-MAD, with D3's dispersion, relaxed 32 placings, and has a work of separation of 1.18 J/m² for this one", "Ba₄Sb₂O ends, before relaxing and in one cell of its face, in Ba, Sb at 0.6 Å", "IrGe ends, before relaxing and in one cell of its face, in Ge, Ir at 0.8 Å, Ir at 1.3 Å, Ge at 2.2 Å"], "other_endings": [], "bonding": "shortest distance across 2.83 Å (Ir–Sb, the film's atom first); contacts within 1.17 times their covalent radii and 0.7 Å of both atoms' shortest: Ir–Sb 3.6 per nm² at 2.83–3.04 Å, Ir–Ba 7.3 per nm² at 2.88–3.51 Å, Ge–Sb 2.4 per nm² at 2.89–2.96 Å, Ge–Ba 8.5 per nm² at 3.10–3.74 Å", "structure": {"cell_A": [[5.251, 5.251, 0.0], [-10.503, 5.251, 0.0], [0.0, 0.0, 50.4]], "symbols": "Ba Sb Ba Ba O Sb Ba Ba Sb Ba Ba O Sb Ba Ba Sb Ba Ba O Sb Ba Ba Sb Ba Ba O Sb Ba Ba Sb Ba Ba O Sb Ba Ba Sb Ba Ba O Sb Ba Ba Sb Ba Ba O Sb Ba Ba Sb Ba Ba O Sb Ba Ba Sb Ba Ba O Sb Ba Ge Ir Ir Ge Ge Ir Ir Ge Ge Ir Ir Ge Ge Ir Ir Ge Ge Ir Ir Ge Ge Ir Ir Ge Ge Ir Ir Ge Ge Ir Ir Ge Ge Ir Ir Ge Ge Ir Ir Ge Ge Ir Ir Ge Ge Ir Ir Ge Ge Ir Ir Ge Ge Ir Ir Ge Ge Ir Ir Ge Ge Ir Ir Ge", "substrate_atoms": 63, "positions_from_the_learned_potential_A": [[-5.25, 5.25, 6.64], [-2.62, 7.88, 7.21], [-2.63, 5.25, 9.63], [-5.25, 7.88, 9.63], [-5.25, 5.25, 9.28], [-2.63, 7.88, 12.26], [-5.25, 5.25, 12.86], [-2.63, 7.88, 15.76], [-5.25, 5.25, 16.36], [-5.25, 7.88, 18.87], [-2.63, 5.25, 18.87], [-2.63, 7.88, 18.87], [-5.25, 5.25, 21.38], [-2.63, 7.88, 21.98], [-5.25, 5.25, 24.88], [-2.63, 7.88, 25.48], [-2.61, 5.36, 28.11], [-5.25, 7.85, 27.91], [-5.22, 5.26, 27.72], [-2.57, 8.0, 31.13], [-5.43, 5.38, 31.3], [-0.0, 0.0, 6.64], [-7.88, 7.88, 7.21], [-7.88, 5.25, 9.63], [0.0, 2.63, 9.63], [-10.5, 5.25, 9.28], [2.63, 2.63, 12.26], [0.0, 0.0, 12.86], [2.63, 2.63, 15.76], [5.25, 5.25, 16.36], [0.0, 2.63, 18.87], [-7.88, 5.25, 18.87], [2.63, 2.63, 18.87], [0.0, 0.0, 21.38], [2.63, 2.63, 21.98], [5.25, 5.25, 24.88], [2.63, 2.63, 25.48], [-7.85, 5.18, 27.88], [-0.05, 2.65, 27.81], [-10.5, 5.25, 27.9], [-7.85, 7.77, 30.19], [-0.06, 0.22, 30.74], [-0.0, 5.25, 6.64], [-2.62, 2.63, 7.21], [2.62, 5.25, 9.63], [-5.25, 2.63, 9.63], [0.01, 5.25, 9.28], [-2.63, 2.63, 12.26], [0.0, 5.25, 12.86], [-2.63, 2.63, 15.76], [-0.0, 5.25, 16.36], [-5.25, 2.63, 18.87], [2.63, 5.25, 18.87], [-2.63, 2.63, 18.87], [0.0, 5.25, 21.38], [-2.63, 2.63, 21.98], [-0.0, 5.25, 24.88], [-2.63, 2.63, 25.48], [2.59, 5.25, 27.87], [-5.2, 2.68, 28.05], [-0.01, 5.27, 27.82], [-2.67, 2.7, 30.56], [0.32, 4.84, 31.09], [1.79, 4.53, 43.76], [-0.68, 4.38, 43.13], [1.28, 2.41, 42.72], [-6.74, 7.81, 42.01], [0.04, 3.64, 40.9], [2.55, 3.76, 40.22], [-5.98, 7.05, 39.67], [-8.53, 6.96, 38.94], [1.81, 4.52, 37.88], [-0.69, 4.47, 37.15], [1.23, 2.42, 36.67], [-6.82, 7.86, 36.06], [-0.0, 3.61, 34.93], [2.4, 3.66, 34.18], [-5.89, 7.13, 33.87], [-8.21, 6.87, 32.81], [-4.77, 5.84, 43.76], [-7.25, 5.7, 43.13], [-5.28, 3.72, 42.72], [-2.8, 3.87, 42.01], [-6.52, 4.96, 40.9], [-4.01, 5.07, 40.22], [-2.04, 3.11, 39.67], [-4.59, 3.02, 38.94], [-4.75, 5.83, 37.88], [-7.32, 5.69, 37.12], [-5.31, 3.8, 36.62], [-2.74, 3.84, 35.88], [-6.62, 4.99, 34.8], [-4.11, 4.98, 34.16], [-1.86, 3.28, 33.41], [-4.18, 2.72, 33.0], [-0.83, 1.9, 43.76], [-3.31, 1.76, 43.13], [3.91, 5.03, 42.72], [-9.36, 5.18, 42.01], [2.67, 6.27, 40.9], [-0.08, 1.13, 40.22], [-8.61, 4.42, 39.67], [-5.9, 9.58, 38.94], [-0.82, 1.89, 37.88], [-3.37, 1.78, 37.06], [3.9, 5.12, 36.55], [-9.34, 5.17, 35.81], [2.78, 6.34, 34.69], [0.11, 1.3, 33.99], [-8.67, 4.37, 33.36], [-5.91, 9.58, 33.57], [-2.15, 8.46, 43.76], [-4.62, 8.32, 43.13], [-2.66, 6.35, 42.72], [-0.17, 6.49, 42.01], [-3.89, 7.58, 40.9], [-1.39, 7.7, 40.22], [0.58, 5.74, 39.67], [-1.96, 5.65, 38.94], [-2.13, 8.46, 37.88], [-4.65, 8.38, 37.1], [-2.7, 6.37, 36.63], [-0.3, 6.65, 35.93], [-3.67, 7.55, 34.75], [-1.24, 7.91, 33.85], [0.54, 5.72, 33.82], [-2.11, 5.77, 33.11]], "relaxed_positions_A": [[-5.25, 5.25, 6.64], [-2.62, 7.88, 7.21], [-2.63, 5.25, 9.63], [-5.25, 7.88, 9.63], [-5.25, 5.25, 9.28], [-2.63, 7.88, 12.26], [-5.25, 5.25, 12.86], [-2.63, 7.88, 15.76], [-5.25, 5.25, 16.36], [-5.25, 7.88, 18.87], [-2.63, 5.25, 18.87], [-2.63, 7.88, 18.87], [-5.25, 5.25, 21.38], [-2.63, 7.88, 21.98], [-5.25, 5.25, 24.88], [-2.63, 7.88, 25.48], [-2.61, 5.31, 28.04], [-5.24, 7.87, 27.9], [-5.21, 5.26, 27.59], [-2.57, 8.03, 31.14], [-5.4, 5.41, 31.32], [-0.0, 0.0, 6.64], [-7.88, 7.88, 7.21], [-7.88, 5.25, 9.63], [0.0, 2.63, 9.63], [-10.5, 5.25, 9.28], [2.63, 2.63, 12.26], [0.0, 0.0, 12.86], [2.63, 2.63, 15.76], [5.25, 5.25, 16.36], [0.0, 2.63, 18.87], [-7.88, 5.25, 18.87], [2.63, 2.63, 18.87], [0.0, 0.0, 21.38], [2.63, 2.63, 21.98], [5.25, 5.25, 24.88], [2.63, 2.63, 25.48], [-7.83, 5.22, 27.86], [-0.02, 2.66, 27.8], [-10.49, 5.25, 27.73], [-7.81, 7.8, 30.21], [-0.01, 0.32, 30.75], [-0.0, 5.25, 6.64], [-2.62, 2.63, 7.21], [2.62, 5.25, 9.63], [-5.25, 2.63, 9.63], [0.01, 5.25, 9.28], [-2.63, 2.63, 12.26], [0.0, 5.25, 12.86], [-2.63, 2.63, 15.76], [0.0, 5.25, 16.36], [-5.25, 2.63, 18.87], [2.63, 5.25, 18.87], [-2.63, 2.63, 18.87], [0.0, 5.25, 21.38], [-2.63, 2.63, 21.98], [0.0, 5.25, 24.88], [-2.63, 2.63, 25.48], [2.61, 5.27, 27.88], [-5.22, 2.67, 28.04], [-0.01, 5.29, 27.66], [-2.65, 2.7, 30.5], [0.34, 4.88, 31.12], [1.76, 4.47, 43.77], [-0.71, 4.33, 43.14], [1.25, 2.36, 42.72], [-6.77, 7.76, 42.02], [0.02, 3.59, 40.91], [2.52, 3.71, 40.23], [-6.01, 7.0, 39.68], [-8.56, 6.91, 38.94], [1.78, 4.47, 37.89], [-0.76, 4.42, 37.14], [1.19, 2.39, 36.68], [-6.87, 7.81, 36.09], [-0.03, 3.58, 34.92], [2.37, 3.63, 34.22], [-5.89, 7.15, 33.95], [-8.19, 6.8, 32.9], [-4.8, 5.79, 43.77], [-7.28, 5.64, 43.14], [-5.31, 3.67, 42.72], [-2.83, 3.82, 42.02], [-6.55, 4.91, 40.91], [-4.04, 5.02, 40.23], [-2.07, 3.06, 39.68], [-4.62, 2.97, 38.94], [-4.78, 5.78, 37.89], [-7.36, 5.65, 37.14], [-5.36, 3.75, 36.63], [-2.81, 3.8, 35.89], [-6.65, 4.96, 34.81], [-4.17, 4.96, 34.19], [-1.86, 3.31, 33.36], [-4.17, 2.72, 33.03], [-0.86, 1.85, 43.77], [-3.34, 1.71, 43.14], [3.88, 4.98, 42.72], [-9.39, 5.13, 42.02], [2.64, 6.22, 40.91], [-0.11, 1.08, 40.23], [-8.64, 4.37, 39.68], [-5.93, 9.53, 38.94], [-0.85, 1.84, 37.89], [-3.4, 1.73, 37.07], [3.85, 5.09, 36.58], [-9.39, 5.17, 35.82], [2.81, 6.34, 34.71], [0.08, 1.27, 33.98], [-8.7, 4.33, 33.34], [-5.97, 9.56, 33.49], [-2.18, 8.41, 43.77], [-4.65, 8.27, 43.14], [-2.69, 6.3, 42.72], [-0.2, 6.44, 42.02], [-3.92, 7.53, 40.91], [-1.42, 7.65, 40.23], [0.55, 5.69, 39.68], [-1.99, 5.59, 38.94], [-2.16, 8.41, 37.89], [-4.7, 8.34, 37.07], [-2.75, 6.35, 36.66], [-0.32, 6.6, 35.94], [-3.63, 7.51, 34.74], [-1.23, 7.89, 33.81], [0.59, 5.71, 33.86], [-2.15, 5.74, 33.13]], "largest_force_eV_per_A": 0.035}, "run_times": ["structure search with the learned potential PET-MAD and D3 (127 atoms): 134 s on 16 vCPUs (AMD EPYC).", "r²SCAN+rVV10 potentials and edges of a bulk crystal in our DFT code (7 atoms): 7 s on 16 vCPUs (AMD EPYC).", "HSE06 band edges of a bulk crystal in our DFT code (7 atoms): 7 s on 16 vCPUs (AMD EPYC).", "r²SCAN+rVV10 relaxation of a slab in our DFT code, 3 runs (63 to 127 atoms): 84 to 341 s each on 16 vCPUs (Intel Xeon).", "r²SCAN+rVV10 single point of a slab in our DFT code (127 atoms): 259 s on 60 vCPUs (Intel Xeon).", "r²SCAN+rVV10 single point of a slab in our DFT code, 2 runs (63 to 64 atoms): 110 to 134 s each on 16 vCPUs (AMD EPYC, Intel Xeon)."]}